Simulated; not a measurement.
{"formula": "Nd2MoN4", "space_group": "Fddd", "property": "effective masses", "method": {"name": "r²SCAN without spin–orbit coupling or phonons, as the bare bands' conductivity masses, averaged over each edge's carriers at 300 K", "program": "Our DFT code and BoltzTraP2 26.3.1", "known_error": "We have no test with 4f electrons in the core, and in our tests against HSE06 with spin–orbit coupling, r²SCAN's mean masses were 8% off for the electrons of 12 semiconductors and 13% off for the holes of nine, which were mostly too light."}, "notes": ["A carrier's mass is the harmonic mean over directions.", "The distance to the next band is the least at one k-point, among the states within 0.1 eV of the edge.", "Real 4f levels, which are left out, can lie within the gap, and then take the place of a band edge.", "Coordinates of k are in the reciprocal axes of the conventional cell.", "The remaining notes are on the crystal's structure and ground state.", "Nd is calculated as trivalent, with its 4f electrons held in the core, so their moment and levels are left out. Its PAW file is pslibrary's, regenerated with an added f projector that was set by agreement with VASP.", "The gap in r²SCAN is typically 20 to 30% too narrow, by our tests."], "values": {"electron_mass_mₑ": 0.37, "electron_masses_by_direction_mₑ": {"along a": 0.24, "along b": 0.45, "along c": 0.56}, "electron_density_of_states_mass_mₑ": 0.38, "effective_density_of_conduction_states_at_300_K_per_cm3": 5.9e+18, "conduction_bottom_at": "Γ", "distance_to_the_next_conduction_band_eV": 1.14, "hole_mass_mₑ": 1.7, "hole_masses_by_direction_mₑ": {"along a": 1.6, "along c": 1.7, "along b": 1.8}, "hole_density_of_states_mass_mₑ": 3.0, "effective_density_of_valence_states_at_300_K_per_cm3": 1.3e+20, "valence_top_at": "near k = (0, 0.76, 0)", "distance_to_the_next_valence_band_eV": 0.0}, "structure": {"origin_choice": 2, "cell": {"a": 6.685, "b": 10.535, "c": 12.93}, "sites": [["Nd", "16f", 0.125, 0.4341, 0.125], ["Mo", "8a", 0.125, 0.125, 0.125], ["N", "32h", 0.0336, 0.2609, 0.4477]], "relaxed_in": "r²SCAN", "starting_structure": "a guess, made by putting other elements into another crystal's structure, and relaxing or resizing it with learned potentials"}, "ground_state": {"method": "r²SCAN", "program": "our DFT code", "energy_above_hull_meV_per_atom": 0, "magnetic_order_without_4f_moments": "none"}, "run_times": {"this_property": ["Our DFT code, r²SCAN single point with band energies (14 atoms, 45 k-points, bands at 51 k-points): 18 s on 4 vCPUs (Intel Xeon).", "Our DFT code, r²SCAN single point with band energies, 5 runs (14 atoms, 45 k-points): from 12 s (bands at 157 k-points) to 24 s (bands at 272 k-points) on 16 vCPUs (Intel Xeon), summing to 91 s.", "BoltzTraP2, band interpolation and Boltzmann transport (14 atoms, 5 bands, 696 irreducible k-points): 20 s on 4 vCPUs (Intel Xeon).", "Together these used 27 vCPU-minutes."]}}